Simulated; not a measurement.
{"property": "ideal tensile strength", "host": "In2O3", "host_structure": "bixbyite-type", "load": "tension along [1 1 1]", "series": ["Ideal strengths of bixbyite-type In2O3", "The ideal strength of bixbyite-type crystals in tension along [1 1 1]"], "definition": "The crystal is stretched along [1 1 1], which is z, with its atoms and the other five stresses relaxed. The x axis is along [2 -1 -1]. The ideal strength is the first peak of the true stress against the engineering strain, along a path that keeps the cell's periodicity and the symmetry that the load leaves. It is an upper bound for a crystal with no defects, and real ones usually fail far below it.", "method": "r²SCAN, PBEsol and RPBE each relaxed the crystal and followed its own path, in VASP 6.6.1 (a patched build), in a cell of 40 atoms with 32 k-points and Gaussian smearing of 0.07 eV. All values are from plane waves to 600 eV and the PAW datasets In_d_GW and O_GW_new. Stresses were corrected for the basis's Pulay stress. An optimiser of ours relaxed whatever the load's symmetry leaves free, until what was left should change the stress by about 1% or 0.02 GPa, though a point, even the peak, can be some 6% high where the crystal is about to give way. The highest point was then nudged, within that symmetry, and relaxed again more tightly. A fall of under 2% or 0.03 GPa isn't counted as a peak. The peak is the highest calculated point, so its strain can be off by half a step, and its stress can be about 2% low. HSE06 is a single point at r²SCAN's peak, on 8 k-points. Its stress is the slope of its energy along that path, with r²SCAN's change to the finer mesh added, so it only estimates its own peak. The runs had no spin. Gaps are those on the k-mesh. There is no spin–orbit coupling, zero-point motion or temperature.", "known_errors": "On the cases calculated so far, the main method missed its check against published measurements, most of them taken from abstracts or at second hand: the limit in tension should be at least the strength of the best whiskers, nanowires and sheets, and was 2.4 times that at the median of 31 axes. But it was over 10% below in 5, mostly fcc metals along [1 1 0], whose measurements are themselves doubtful. Over all, the order was right in 84% of the pairs whose measurements differ by over 30%. In a sample of cases, a finer k-mesh with less smearing moved most peaks by under 1%, but several metals' by up to 7%. Where a curve pauses, the mesh can also decide whether that pause counts as the first peak, and so change the value severalfold. Single points in a second code, our DFT code, on the same structures gave most peak stresses within 2%, and all over 1 GPa within 6%. Where PBEsol's peak was estimated in the same way as HSE06's, as a test, it missed that functional's own by 1% at the median, but by over 10% in a few cases.", "doubts": ["Some of these results are doubtful; see the notes after them."], "peak_stress_GPa": {"r2SCAN": 14.8, "PBEsol": 13.9, "RPBE": 9.89, "HSE06": 13.8}, "agreement": "The methods span 4.91 GPa, or 37% of their mean size.", "strain_at_the_peak_percent": {"r2SCAN": 13.3, "PBEsol": 12.5, "RPBE": 11.1}, "how_the_path_ends": {"r2SCAN, PBEsol and RPBE": "The stress passes through a smooth peak."}, "earlier_instability": "Whether a distortion that the path forbids sets in earlier wasn't tested.", "unstrained_crystal": {"space_group": "Ia-3 (206)", "conventional_cell_to_which_the_indices_refer": {"r2SCAN": {"a_ang": 10.159}, "PBEsol": {"a_ang": 10.159}, "RPBE": {"a_ang": 10.379}}, "structure_r2SCAN": {"cell_ang": [[-8.294, 0.0, 2.933], [4.147, -7.183, 2.933], [4.147, 7.183, 2.933]], "atoms_ang": ["In 0.000 0.000 4.399", "In -4.147 0.000 1.466", "In 2.074 3.592 1.466", "In 2.074 -3.592 1.466", "In 2.829 -1.796 4.200", "In -2.829 -5.387 4.598", "In 0.141 3.348 4.200", "In 6.080 0.244 4.598", "In -2.970 -1.552 4.200", "In -3.251 5.144 4.598", "In -2.829 1.796 4.598", "In 2.829 5.387 4.200", "In -0.141 -3.348 4.598", "In -6.080 -0.244 4.200", "In 2.970 1.552 4.598", "In 3.251 -5.144 4.200", "O 1.009 -1.634 5.437", "O 2.041 -0.265 7.844", "O -2.292 -3.327 5.175", "O -4.906 -1.957 5.004", "O 0.911 1.691 5.437", "O -0.791 1.900 7.844", "O 4.027 -0.322 5.175", "O 4.148 -3.270 5.004", "O -1.920 -0.057 5.437", "O -1.250 -1.636 7.844", "O -1.735 3.649 5.175", "O 0.758 5.227 5.004", "O -1.009 1.634 3.361", "O -2.041 0.265 0.954", "O 2.292 3.327 3.622", "O 4.906 1.957 3.793", "O -0.911 -1.691 3.361", "O 0.791 -1.900 0.954", "O -4.027 0.322 3.622", "O -4.148 3.270 3.793", "O 1.920 0.057 3.361", "O 1.250 1.636 0.954", "O 1.735 -3.649 3.622", "O -0.758 -5.227 3.793"]}}, "path_r2SCAN": {"columns": ["strain_percent", "stress_GPa", "energy_meV_per_atom", "volume_change_percent", "strain_along_x_percent", "strain_along_y_percent", "the_In–O_bond_that_stretches_most_ang", "gap_eV"], "rows": ["0.0 | -0.01 | 0.0 | 0.0 | 0.0 | 0.0 | 2.228 | 1.65", "1.0 | 1.72 | 0.7 | 0.4 | -0.3 | -0.3 | 2.247 | 1.63", "2.5 | 4.21 | 4.3 | 0.9 | -0.8 | -0.8 | 2.276 | 1.59", "5.0 | 8.02 | 16.5 | 1.8 | -1.5 | -1.5 | 2.335 | 1.5", "7.5 | 11.3 | 35.6 | 2.9 | -2.2 | -2.2 | 2.41 | 1.41", "10.0 | 13.8 | 60.0 | 4.1 | -2.7 | -2.7 | 2.507 | 1.33", "12.5 | 14.8 | 87.7 | 5.3 | -3.2 | -3.2 | 2.689 | 1.26", "13.3 | 14.8 | 96.8 | 5.7 | -3.4 | -3.4 | 2.763 | 1.24", "15.0 | 14.6 | 115.7 | 6.7 | -3.7 | -3.7 | 2.932 | 1.2", "17.5 | 13.5 | 142.2 | 8.5 | -3.9 | -3.9 | 3.215 | 1.16"]}, "path_PBEsol_strain_percent_and_stress_GPa": "0.0 -0.02; 1.0 1.59; 2.5 3.93; 5.0 7.48; 7.5 10.5; 10.0 12.8; 12.5 13.9; 13.8 13.8; 15.0 13.4", "path_RPBE_strain_percent_and_stress_GPa": "0.0 -0.02; 1.0 1.36; 2.5 3.3; 5.0 6.12; 7.5 8.34; 8.8 9.12; 10.0 9.76; 11.1 9.89; 12.5 9.67; 15.0 8.89", "at_the_highest_stress_r2SCAN": {"space_group": "R-3 (148)", "stresses_xx_yy_zz_yz_xz_xy_GPa_tension_positive": [0.0, 0.0, 14.8, 0.0, 0.0, 0.0], "bonds_in_the_cell_with_their_lengths_unstrained_and_here_ang": ["6 In–O: 2.23 to 2.76", "6 In–O: 2.18 to 2.45", "6 In–O: 2.21 to 2.39", "6 In–O: 2.14 to 2.27", "6 In–O: 2.21 to 2.27", "6 In–O: 2.14 to 2.19", "6 In–O: 2.18 to 2.21", "6 more sets", "6 In–O: 2.23 to 2.17", "6 In–O: 2.14 to 2.07", "6 In–O: 2.21 to 2.13"], "structure": {"cell_ang": [[-8.012, 0.0, 3.323], [4.006, -6.939, 3.323], [4.006, 6.939, 3.323]], "atoms_ang": ["In 0.000 0.000 4.984", "In -4.006 0.000 1.661", "In 2.003 3.469 1.661", "In 2.003 -3.469 1.661", "In 2.769 -1.719 4.702", "In -2.764 -5.189 5.042", "In 0.104 3.258 4.702", "In 5.876 0.201 5.042", "In -2.873 -1.539 4.702", "In -3.112 4.988 5.042", "In -2.769 1.719 5.265", "In 2.764 5.189 4.926", "In -0.104 -3.258 5.265", "In -5.876 -0.201 4.926", "In 2.873 1.539 5.265", "In 3.112 -4.988 4.926", "O 1.004 -1.598 6.127", "O 1.938 -0.217 8.815", "O -2.200 -3.257 5.875", "O -4.724 -1.901 5.702", "O 0.882 1.669 6.127", "O -0.781 1.786 8.815", "O 3.920 -0.276 5.875", "O 4.008 -3.141 5.702", "O -1.886 -0.070 6.127", "O -1.156 -1.570 8.815", "O -1.721 3.533 5.875", "O 0.716 5.042 5.702", "O -1.004 1.598 3.840", "O -1.938 0.217 1.153", "O 2.200 3.257 4.093", "O 4.724 1.901 4.266", "O -0.882 -1.669 3.840", "O 0.781 -1.786 1.153", "O -3.920 0.276 4.093", "O -4.008 3.141 4.266", "O 1.886 0.070 3.840", "O 1.156 1.570 1.153", "O 1.721 -3.533 4.093", "O -0.716 -5.042 4.266"]}}, "gaps_there_on_HSE06's_mesh_eV": {"HSE06": 2.14, "r2SCAN": 1.24}, "notes_on_the_results": {"doubts": ["r²SCAN gave no test of stability. Its run crashed, or ran out of time or memory."]}, "run_times": ["r²SCAN relaxation of the crystal, in VASP (40 atoms): 2,118 s on 32 vCPUs (Intel Xeon).", "r²SCAN relaxations along the path, in VASP, 6 runs (40 atoms): 1,513 to 2,404 s each on 32 vCPUs (AMD EPYC, Intel Xeon).", "HSE06 single point at the peak, in VASP (40 atoms): 10,925 s on 32 vCPUs (AMD EPYC).", "r²SCAN single point at the peak, in VASP (40 atoms): 229 s on 32 vCPUs (Intel Xeon).", "r²SCAN phonons and stiffness of the unstrained crystal, in VASP (40 atoms): 32,089 s on 32 vCPUs (AMD EPYC).", "phonons and stiffness of the strained crystal, in VASP, with no result as it passed its time limit: 36,004 s on 32 vCPUs (AMD EPYC).", "PBEsol relaxation of the crystal, in VASP (40 atoms): 697 s on 32 vCPUs (AMD EPYC).", "PBEsol relaxations along the path, in VASP, 5 runs (40 atoms): 919 to 1,701 s each on 32 vCPUs (AMD EPYC, Intel Xeon).", "RPBE relaxation of the crystal, in VASP (40 atoms): 916 s on 32 vCPUs (AMD EPYC).", "RPBE relaxations along the path, in VASP, 5 runs (40 atoms): 1,041 to 2,127 s each on 32 vCPUs (AMD EPYC)."]}